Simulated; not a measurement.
{"formula": "La5Co2Te2", "space_group": "Cmcm", "property": "Bader charges", "method": {"name": "r²SCAN+rVV10, with Bader's analysis of the density", "program": "our DFT code", "known_error": "In our tests on over 100 crystals, our DFT code's and VASP's mean charges of an element differed by 0.01 e in the median, and by about 0.3 e at most, in perchlorates, where our DFT code's match a calculation with all the electrons."}, "notes": ["Sites are numbered by element in the order of the structure's list, and are given only where an element's atoms differ by 0.05 e or more.", "A Bader charge is not an oxidation state: in a salt it's usually smaller, and in an alloy it also counts how the atoms share the space.", "Our own script averages the atoms' charges, and gives any maximum of the density on a bond between two like atoms of a non-metal or metalloid to those atoms.", "Electrons between the atoms, as in an electride, count as an atom's unless the density has a maximum there.", "The values leave out spin–orbit coupling.", "The remaining notes are on the crystal's structure and ground state.", "r²SCAN+rVV10 can give a metal moments that are too large, or that the real one lacks, and can choose the wrong order."], "structure": {"cell": {"a": 4.121, "b": 16.168, "c": 15.629}, "sites": [["La", "4c", 0, 0.1026, 0.25], ["La", "8f", 0, 0.2454, 0.6233], ["La", "8f", 0, 0.4591, 0.1206], ["Co", "4c", 0, 0.3286, 0.25], ["Co", "4c", 0, 0.8924, 0.25], ["Te", "8f", 0, 0.1137, 0.0398]], "relaxed_in": "r²SCAN+rVV10", "starting_structure": "a guess, made by putting other elements into another crystal's structure, and relaxing or resizing it with learned potentials"}, "values": {"mean_charges_e": {"La": 1.05, "Co": -1.21, "Te": -1.43}, "charges_of_unlike_sites_e": {"La1": 0.5, "La2": 1.19, "La3": 1.2}, "mean_basin_volumes_Å3": {"La": 27.3, "Co": 22.4, "Te": 39.5}}, "ground_state": {"method": "r²SCAN+rVV10", "program": "our DFT code", "energy_above_hull_meV_per_atom": 54, "magnetic_order": "antiferromagnetic"}, "run_times": {"this_property": ["Our DFT code, r²SCAN+rVV10 single point with Bader charges (36 atoms, 96 k-points, spin-polarised): 14 min on 16 vCPUs (Intel Xeon)."]}}